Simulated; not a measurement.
{"series": "Wet etching by HF with HCl, with 3 further water molecules: M(OH)₂ with two M′H₃ groups, one of which leaves", "what_changes": "the elements M and M′", "about": "These values are gathered from the members' own records, and the series may have further members that aren't given here. A pair of members is compared in the methods that have both. The methods disagree on it if two put it in opposite orders, each by more than any stated margin, and it's otherwise too close to tell if one is within that margin. Signs are counted likewise. A percentage is null where the mean size is within the margin. Agreement between methods doesn't show that they're right.", "quantities": [{"quantity": "the free-energy barrier at 25 °C, in kJ/mol, as the largest rise from the separate reactants, their complex or an intermediate", "methods_and_checks": ["Each cluster is a free molecule, whose name gives the bond that breaks after a dash, or as atoms 1 and 2 of its SMILES, and one step's rate isn't a film's etch rate. The functionals' values are def2-TZVPD single points by PySCF 2.15.1, in SMD water unless another continuum is named, on B3LYP-D4's structures, which a learned potential proposed, and with B3LYP-D4's vibrations. Any CCSD(T) is Psi4 1.11's DLPNO, with MP2's correction to the basis limit and ωB97M-V's solvation. The separate reactants are the cluster alone, and the etchant with its waters, each at 1 mol/L but for water, which is pure. Every method's barrier is along the path whose top is the lowest found by ωB97M-V, though it may start from a minimum beside that path, and every method's highest free energy is on that same path, which needn't be the lowest by the other methods. These calculations missed their check against measurements. ωB97M-V's barriers are 13 kJ/mol (17%) off on average for molecules in water, and order 49 of 53 clearly different pairs rightly, but its differences are about as far off as the measured ones are large. Against films' etch rates it's 27 kJ/mol (30%) off for Si, Ge and their compounds, and 44 (54%) too low for metals' oxides. It orders only 24 of 35 clear pairs of films rightly, and wrongly makes nitride faster than silica in dilute HF, and Ge slower than Si in H₂O₂.", "The etchant's parts start together, and the cost of bringing them together from a dilute bath is left out."], "members": [{"member": "Si(SiH₃)(OH)₂–SiH₃", "note": "Associative. Its zero leaves out the coming together of Cl⁻, H₃O⁺ and HF from a dilute bath, whose free energy is +45 kJ/mol by ωB97M-V at 1 mol/L, from three waters round each.", "ωB97M-V": 84.6, "PBE0-D3(BJ)": 92.0, "r²SCAN-D4": 87.0, "LC-ωPBE-D3(BJ)": 107.9, "CCSD(T)": 90.1, "ωB97M-V in C-PCM": 102.1}, {"member": "Si(GeH₃)(OH)₂–GeH₃", "note": "Associative. Its zero leaves out the coming together of Cl⁻, H₃O⁺ and HF from a dilute bath, whose free energy is +45 kJ/mol by ωB97M-V at 1 mol/L, from three waters round each.", "ωB97M-V": 69.7, "PBE0-D3(BJ)": 78.0, "r²SCAN-D4": 72.0, "LC-ωPBE-D3(BJ)": 97.1, "ωB97M-V in C-PCM": 85.7}, {"member": "Ge(SiH₃)(OH)₂–SiH₃", "note": "Associative. Its zero leaves out the coming together of Cl⁻, H₃O⁺ and HF from a dilute bath, whose free energy is +45 kJ/mol by ωB97M-V at 1 mol/L, from three waters round each.", "ωB97M-V": 155.4, "PBE0-D3(BJ)": 150.2, "r²SCAN-D4": 135.2, "LC-ωPBE-D3(BJ)": 161.4, "ωB97M-V in C-PCM": 157.8}, {"member": "Ge(GeH₃)(OH)₂–GeH₃", "note": "Associative. Its zero leaves out the coming together of Cl⁻, H₃O⁺ and HF from a dilute bath, whose free energy is +45 kJ/mol by ωB97M-V at 1 mol/L, from three waters round each.", "ωB97M-V": 139.4, "PBE0-D3(BJ)": 140.6, "r²SCAN-D4": 134.2, "LC-ωPBE-D3(BJ)": 157.9, "ωB97M-V in C-PCM": 152.6}], "agreement": {"margin": 4.0, "all methods": {"on_each_member's_sign": {"agree": 4, "disagree": 0}, "on_each_pair's_order": {"agree": 5, "disagree": 0, "too_close_to_tell": 1}}, "PBE0-D3(BJ) against ωB97M-V": {"on_each_member's_sign": {"agree": 4, "disagree": 0}, "on_each_pair's_order": {"agree": 6, "disagree": 0}, "mean_difference": 2.92, "mean_absolute_difference_as_percent_of_the_mean_size": 4.9, "mean_absolute_difference_in_changes_between_members_as_percent_of_their_mean_size": 15.0}, "r²SCAN-D4 against ωB97M-V": {"on_each_member's_sign": {"agree": 4, "disagree": 0}, "on_each_pair's_order": {"agree": 5, "disagree": 0, "too_close_to_tell": 1}, "mean_difference": -5.18, "mean_absolute_difference_as_percent_of_the_mean_size": 6.7, "mean_absolute_difference_in_changes_between_members_as_percent_of_their_mean_size": 24.1}, "LC-ωPBE-D3(BJ) against ωB97M-V": {"on_each_member's_sign": {"agree": 4, "disagree": 0}, "on_each_pair's_order": {"agree": 5, "disagree": 0, "too_close_to_tell": 1}, "mean_difference": 18.8, "mean_absolute_difference_as_percent_of_the_mean_size": 16.7, "mean_absolute_difference_in_changes_between_members_as_percent_of_their_mean_size": 22.1}, "ωB97M-V in C-PCM against ωB97M-V": {"on_each_member's_sign": {"agree": 4, "disagree": 0}, "on_each_pair's_order": {"agree": 6, "disagree": 0}, "mean_difference": 12.3, "mean_absolute_difference_as_percent_of_the_mean_size": 10.9, "mean_absolute_difference_in_changes_between_members_as_percent_of_their_mean_size": 15.4}}}, {"quantity": "the path's highest free energy above the separate reactants at 25 °C, in kJ/mol", "methods_and_checks": ["Each cluster is a free molecule, whose name gives the bond that breaks after a dash, or as atoms 1 and 2 of its SMILES, and one step's rate isn't a film's etch rate. The functionals' values are def2-TZVPD single points by PySCF 2.15.1, in SMD water unless another continuum is named, on B3LYP-D4's structures, which a learned potential proposed, and with B3LYP-D4's vibrations. Any CCSD(T) is Psi4 1.11's DLPNO, with MP2's correction to the basis limit and ωB97M-V's solvation. The separate reactants are the cluster alone, and the etchant with its waters, each at 1 mol/L but for water, which is pure. Every method's barrier is along the path whose top is the lowest found by ωB97M-V, though it may start from a minimum beside that path, and every method's highest free energy is on that same path, which needn't be the lowest by the other methods. These calculations missed their check against measurements. ωB97M-V's barriers are 13 kJ/mol (17%) off on average for molecules in water, and order 49 of 53 clearly different pairs rightly, but its differences are about as far off as the measured ones are large. Against films' etch rates it's 27 kJ/mol (30%) off for Si, Ge and their compounds, and 44 (54%) too low for metals' oxides. It orders only 24 of 35 clear pairs of films rightly, and wrongly makes nitride faster than silica in dilute HF, and Ge slower than Si in H₂O₂.", "The etchant's parts start together, and the cost of bringing them together from a dilute bath is left out."], "members": [{"member": "Si(SiH₃)(OH)₂–SiH₃", "ωB97M-V": 84.6, "PBE0-D3(BJ)": 92.0, "r²SCAN-D4": 87.0, "LC-ωPBE-D3(BJ)": 107.9, "CCSD(T)": 90.1, "ωB97M-V in C-PCM": 102.1}, {"member": "Si(GeH₃)(OH)₂–GeH₃", "ωB97M-V": 69.7, "PBE0-D3(BJ)": 78.0, "r²SCAN-D4": 72.0, "LC-ωPBE-D3(BJ)": 97.1, "ωB97M-V in C-PCM": 85.7}, {"member": "Ge(SiH₃)(OH)₂–SiH₃", "ωB97M-V": 150.6, "PBE0-D3(BJ)": 150.2, "r²SCAN-D4": 135.2, "LC-ωPBE-D3(BJ)": 161.4, "ωB97M-V in C-PCM": 147.4}, {"member": "Ge(GeH₃)(OH)₂–GeH₃", "ωB97M-V": 136.3, "PBE0-D3(BJ)": 138.4, "r²SCAN-D4": 134.2, "LC-ωPBE-D3(BJ)": 157.9, "ωB97M-V in C-PCM": 146.7}], "agreement": {"margin": 4.0, "all methods": {"on_each_member's_sign": {"agree": 4, "disagree": 0}, "on_each_pair's_order": {"agree": 5, "disagree": 0, "too_close_to_tell": 1}}, "PBE0-D3(BJ) against ωB97M-V": {"on_each_member's_sign": {"agree": 4, "disagree": 0}, "on_each_pair's_order": {"agree": 6, "disagree": 0}, "mean_difference": 4.35, "mean_absolute_difference_as_percent_of_the_mean_size": 4.1, "mean_absolute_difference_in_changes_between_members_as_percent_of_their_mean_size": 10.7}, "r²SCAN-D4 against ωB97M-V": {"on_each_member's_sign": {"agree": 4, "disagree": 0}, "on_each_pair's_order": {"agree": 5, "disagree": 0, "too_close_to_tell": 1}, "mean_difference": -3.2, "mean_absolute_difference_as_percent_of_the_mean_size": 5.0, "mean_absolute_difference_in_changes_between_members_as_percent_of_their_mean_size": 19.6}, "LC-ωPBE-D3(BJ) against ωB97M-V": {"on_each_member's_sign": {"agree": 4, "disagree": 0}, "on_each_pair's_order": {"agree": 5, "disagree": 0, "too_close_to_tell": 1}, "mean_difference": 20.8, "mean_absolute_difference_as_percent_of_the_mean_size": 18.8, "mean_absolute_difference_in_changes_between_members_as_percent_of_their_mean_size": 17.5}, "ωB97M-V in C-PCM against ωB97M-V": {"on_each_member's_sign": {"agree": 4, "disagree": 0}, "on_each_pair's_order": {"agree": 5, "disagree": 0, "too_close_to_tell": 1}, "mean_difference": 10.2, "mean_absolute_difference_as_percent_of_the_mean_size": 10.7, "mean_absolute_difference_in_changes_between_members_as_percent_of_their_mean_size": 23.0}}}]}